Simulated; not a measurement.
{"formula": "GdCrS3", "space_group": "Pnma", "property": "altermagnetism and spin splitting", "method": {"name": "r²SCAN", "program": "dft", "known_error": "Its classing of a given order agreed with a second analysis for all 137 antiferromagnets in our tests, so it is as sure as the calculated order and structure."}, "notes": ["These values belong to the calculated collinear order, which may well not be the real one, and another order would have others.", "In the calculated order, Cr spins are opposed in all of the Cr–Cr pairs at 3.29 Å and in none at 3.73 Å. In the calculated order, Gd spins are parallel out to 4.33 Å, and opposed in all of the Gd–Gd pairs at 5.01 Å and in none at 5.71 Å. The real crystal's pattern can be another.", "The remaining notes are on the crystal's structure and ground state.", "r²SCAN can choose the wrong magnetic order, or give one to a crystal that really has none."], "caution": "The crystal's structure or ground state is in some doubt; see the notes after the results.", "values": {"is_altermagnet": false, "largest_spin_moment_within_a_sphere_μB": 7.0, "best_other_order_less_best_altermagnet_meV_per_magnetic_atom": null}, "structure": {"cell": {"a": 7.646, "b": 3.728, "c": 12.942}, "sites": [["Gd", "4c", 0.0906, 0.25, 0.1715], ["Cr", "4c", 0.3444, 0.25, 0.9495], ["S", "4c", 0.1932, 0.25, 0.7894], ["S", "4c", 0.3403, 0.25, 0.5069], ["S", "4c", 0.4844, 0.25, 0.1122]], "relaxed_in": "r²SCAN", "starting_structure": "a guess, made by putting other elements into another crystal's structure, and relaxing or resizing it with learned potentials"}, "ground_state": {"method": "r²SCAN", "program": "dft", "energy_above_hull_meV_per_atom": 11, "magnetic_order": "antiferromagnetic", "kind_of_order_is_decided_in_this_method": false}, "notes_on_the_results": {"notes": ["It isn't an altermagnet, since an inversion takes one spin's atoms to the other's, which makes the two spins' bands the same at every k-point. Of the orders that were searched, the best altermagnet lies within 1 meV per Gd or Cr atom of it, which is too close to rank. That compares the best order of each sort on the structure and k-points of the search's rougher runs, and so leaves out what each gains by relaxing.", "The remaining notes are on the crystal's structure and ground state.", "The magnetic order is undecided, since the lowest states are too close to rank with confidence.", "Against the structure on which the magnetic orders were first compared, the lowest one's relaxation strains the crystal by up to 2.8% and shifts atoms by up to 0.11 Å.", "Without a U, the gap in r²SCAN of a compound with moments on an open d shell can be several times too narrow."]}}